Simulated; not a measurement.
{"formula": "Ba4TiIr3O12", "space_group": "R-3m", "property": "orbital make-up of the electronic states", "method": {"name": "r²SCAN, with Löwdin's projections of the states", "program": "our DFT code", "known_error": "In our tests on 61 crystals, our DFT code and VASP agreed within 0.05 eV on a centre and 1 point on a share nine times in ten, but another choice of orbitals often changes a share by 10 to 60% of itself, and typically moves a centre by 0.1 eV, or by 0.3 for an early metal's d and 0.7 for a metal's p."}, "notes": ["Our DFT code projects the states on free atoms' orbitals, made orthogonal by Löwdin's method, and our own script averages over energy, so counts and shares are approximate.", "A shell's centre is the mean energy of the middle 80% of its filled states, over all its element's atoms, and its marks are the means around their 10% and 90% points. Its count includes its share of the bonds, so a formally empty shell has one too.", "What a shell has below the lowest energy that is counted, as in the 2s bands of N, O and F, is left out, so its count can be short.", "Energies are from the Fermi level, and states are counted down to −12 eV, or −17 for Ba 5p. A shell may have gaps between its marks, so its centre is a mean and needn't be a level. Weight in a distant band can pull a mark far out, and the centre too.", "Densities of states are of both spins, and are converged to about 5%, except beside narrow peaks and in dips. Those at the Fermi level are averaged over about 0.1 eV, so beside a steep edge they take in its tail.", "The rest of the states lies in shells that aren't named, such as most elements' outer s, or in no orbital, as between the atoms. Most metals' empty p shells aren't projected on, so their neighbours' counts and shares take in part of that weight.", "The empty d shell of Ba is projected on for the shares, and not for the counts.", "The d shell of Ba is wide enough to take in part of the neighbours' states, so its weight at the Fermi level can be too high.", "These states are calculated without spin–orbit coupling, which would split Ba 5p and Ir 5d.", "The remaining notes are on the crystal's structure and ground state.", "Without a U, r²SCAN can turn an insulating oxide or halide with moments into a metal.", "r²SCAN can give a metal moments that are too large, or that the real one lacks, and can choose the wrong order."], "structure": {"cell": {"a": 5.739, "c": 28.5}, "sites": [["Ba", "6c", 0, 0, 0.1261], ["Ba", "6c", 0, 0, 0.2888], ["Ti", "3a", 0, 0, 0], ["Ir", "3b", 0, 0, 0.5], ["Ir", "6c", 0, 0, 0.4113], ["O", "18h", 0.1593, 0.8407, 0.456], ["O", "18h", 0.1641, 0.8359, 0.0392]], "relaxed_in": "r²SCAN", "starting_structure": "a guess, made by putting other elements into another crystal's structure, and relaxing or resizing it with learned potentials"}, "values": {"filled_shells": {"Ba 5p": {"electrons_per_atom": 5.9, "centre_eV": -11.96, "lower_mark_eV": -12.4, "upper_mark_eV": -10.5}, "Ti 3d": {"electrons_per_atom": 2.1, "centre_eV": -4.28, "lower_mark_eV": -6.6, "upper_mark_eV": -1.4}, "Ir 5d": {"electrons_per_atom": 6.7, "centre_eV": -3.97, "lower_mark_eV": -7.0, "upper_mark_eV": -0.4}, "O 2p": {"electrons_per_atom": 5.0, "centre_eV": -3.92, "lower_mark_eV": -6.6, "upper_mark_eV": -1.4}}, "states_at_the_fermi_level_per_eV_per_atom": 0.33, "mean_states_per_eV_per_atom_in_ranges_from_the_fermi_level": {"−1.5 to 0 eV": 0.43, "−0.3 to 0 eV": 0.53, "0 to 0.3 eV": 0.17, "0 to 1.5 eV": 0.1}, "shares_at_the_fermi_level_percent": {"O 2p": 48, "Ir 5d": 48, "Ba 5d": 2, "the rest": 2}, "states_at_the_fermi_level_per_eV_per_atom_of_its_element": {"Ba 5d": 0.034, "Ti 3d": 0.017, "Ir 5d": 1.06, "O 2p": 0.27}}, "ground_state": {"method": "r²SCAN", "program": "our DFT code", "energy_above_hull_meV_per_atom": 0, "magnetic_order": "ferromagnetic", "kind_of_order_is_decided_in_this_method": false}, "notes_on_the_results": {"notes": ["Within 1.5 eV of the Fermi level the density of states, per eV and atom and averaged over about 0.1 eV, is highest (0.68) at −0.30 eV. It stays above half of that from −1.28 to −0.03 eV. Within 1.5 eV of the Fermi level it is lowest (0.000) at the upper end of that range.", "The remaining notes are on the crystal's structure and ground state.", "The ground state's Fermi level lies about 0.8 eV below a gap of about 1.5 eV, with 3 holes between them for every 20 atoms.", "Spin–orbit coupling takes the ground state's density of states at the Fermi level from 0.33 to 0.40 per eV per atom."]}, "run_times": {"this_property": ["Our DFT code, r²SCAN single point with density of states, 2 runs (20 atoms, 7×7×7 k-mesh, 14×14×14 k-mesh for the density of states, spin-polarised): 2.1 to 2.4 min each on 16 vCPUs (AMD EPYC).", "Of these, the runs added for the analysis of the shells (methods run: r²SCAN) used 34 vCPU-minutes.", "Of these, the runs added for the analysis of the Fermi level (methods run: r²SCAN) used 39 vCPU-minutes.", "A calculation may also rest on runs that weren't added for it."]}}